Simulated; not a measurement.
{"subject": "Diffusion of In along the (11-21)[1-100] symmetric tilt boundary of Ru (hcp)", "series": ["Solutes and the host's own atoms diffusing along the (11-21)[1-100] symmetric tilt boundary of Ru (hcp), in which the moving element changes", "Diffusion of In along grain boundaries of Ru (hcp), in which the boundary changes", "Diffusion of In along the (11-21)[1-100] symmetric tilt boundary of metals, in which the host changes"], "method": "Plane-wave PAW r²SCAN, at a cutoff of 450 eV, with no spin–orbit coupling, zero-point energy, tunnelling or entropy. The periodic cell has 160 sites and one defect, 9.4 Å from its images. Its size is fixed, as are the atoms at its second boundary, 12.9 Å away. The perfect crystal's cell has 96 sites, and meshes that are about as dense. A learned potential proposed the defect's forms and the hops between them, some of several atoms at once, within about 4.5 Å of the boundary. An optimiser of ours then relaxed on r²SCAN's forces the forms that might be lowest, and the forms and saddles of the lowest routes, aiming at 0.03 eV/Å, on 5 k-points and with a Gaussian smearing of 0.25 eV. Those runs had no spin. It passed by those of the host's hops that the potential, corrected by the case's DFT results, put about 0.3 eV or more under their route's top. Hops in which atoms pass from site to site in a ring round the cell were left out. Each relaxed hop was traced from end to end, in steps that move no atom by more than about 1 Å, so a short one may have no points but its ends and its top. No frequencies were calculated. Each energy is a single point on 29 k-points, with a search for lower electronic states, extrapolated from a smearing of 0.15 eV. There the program solves a few k-points and interpolates to the rest, and the search's trials take a coarser mesh. The other methods are such single points on r²SCAN's deciding structures, on 29 k-points, scaled to their own volume of Ru: PBEsol (360 eV, lengths × 0.9954) and RPBE (360 eV, lengths × 1.0116). Lengths, charges and moments are r²SCAN's. A route is a chain of hops that carries In on without end, at least partly along the named direction, and its migration barrier is its highest point over that defect's lowest form. A guest and its vacancy or extra atom travel together, within about half the cell's width, so routes on which they part are left out. Each activation energy counts from the lowest state in its own cell, so where the boundary binds the mover it can have a higher one than the crystal and still carry more. An activation energy adds the cost of forming that defect from the lowest state of In in the same cell, with the host's atoms taken from or given to the perfect crystal.", "known_errors": "In random cases without a gap, a second search, twice as hard and on another potential, changed the easiest direction's value by 0.03 eV on average (2% of the mean value), and by over 0.1 eV in 4 of 32, and the other direction's by 0.02 eV on average (1% of the mean value), and by over 0.1 eV in 3 of 32. In tests, mostly of metals' grain boundaries, a new search in a cell of about twice the area changed the easiest direction's value by 0.15 eV on average (8% of the mean value), and by over 0.1 eV in 7 of 12, and the other direction's by 0.13 eV on average (6% of the mean value), and by over 0.1 eV in 3 of 11. One ordered boundary or interface at 0 K isn't a real one, which is more disordered and has many routes.", "lab_check": "This sort missed its lab check, of activation energies in metals. Differences between guests in one metal were off by 0.41 eV, or 148% of their measured size. Differences between metals' self-diffusion were off by 0.50 eV, or 54% of their measured size. Most guests' measurements are of the triple product, which includes segregation, and were compared with the route's top over the guest in the perfect crystal. The median of three of our higher-energy boundaries stood for a polycrystal. Each was taken in its easiest direction, though a real polycrystal needs the harder ones too.", "clean_boundary": {"method": "r²SCAN", "crystal": "hcp", "disorientation_deg": 35.21, "energy_J_m2": 0.995, "excess_volume_A": 0.05, "work_of_separation_J_m2": 6.13, "roomiest_hole_radius_A": 1.89, "roomiest_hole_radius_in_the_bulk_A": 1.89, "repeat_in_coincidence_cells": 1, "found_by": "A search of 2,897 trials on interatomic potentials, ranked by the learned PET-MAD, varied the grains' slide, the boundary's number of atoms and its repeat, at the crystal's composition. r²SCAN relaxed the lowest candidates, and this is the lowest of those that ended soundly, or the simplest that ties with it."}, "in_the_perfect_crystal": [{"defect": "In on a site", "searched": {"PET-MAD": {"starts": 5, "forms": 1}, "r²SCAN": {"forms": 1}}, "forms": [{"form": "A", "In": {"neighbours_A": {"Ru": [2.72, 2.72, 2.72, 2.72, 2.72, 2.72, 2.76, 2.76, 2.76, 2.76, 2.77, 2.77]}, "next_atom_beyond_those_A": 3.78, "Voronoi_volume_A3": 14.6, "from_the_nearest_Ru_site_A": 0.0, "Bader_charge_e": 0.59}, "over_the_lowest_form_eV": {"r²SCAN": 0.0}}], "lowest_form_over_the_lowest_state_of_In_here_eV": {"r²SCAN": 0.0, "PBEsol": 0.0, "RPBE": 0.0}}, {"defect": "In in place of Ru, with one Ru vacancy", "searched": {"PET-MAD": {"starts": 40, "forms": 9, "paths": 34}, "r²SCAN": {"forms": 3, "paths": 3, "further_tops_looked_at": 1}}, "forms": [{"form": "A", "In": {"neighbours_A": {"Ru": [2.67, 2.67, 2.7, 2.7, 2.76, 2.76, 2.77, 2.82, 2.82, 2.83, 2.83]}, "next_atom_beyond_those_A": 3.67, "Voronoi_volume_A3": 16.2, "from_the_nearest_Ru_site_A": 0.16, "Bader_charge_e": 0.57}, "emptiest_Ru_site_before_it_was_emptied": {"neighbours_A": {"Ru": [2.64, 2.64, 2.64, 2.64, 2.64, 2.64, 2.7, 2.7, 2.7, 2.7, 2.7, 2.7]}, "next_atom_beyond_those_A": 3.78, "Voronoi_volume_A3": 13.5}, "nearest_atom_to_that_site_now_A": 2.48, "In_to_that_A": 2.48, "over_the_lowest_form_eV": {"r²SCAN": 0.0}}, {"form": "B", "In": {"neighbours_A": {"Ru": [2.68, 2.68, 2.71, 2.71, 2.71, 2.73, 2.77, 2.77, 2.81, 2.82, 2.91]}, "next_atom_beyond_those_A": 3.66, "Voronoi_volume_A3": 16.0, "from_the_nearest_Ru_site_A": 0.14, "Bader_charge_e": 0.55}, "emptiest_Ru_site_before_it_was_emptied": {"neighbours_A": {"Ru": [2.64, 2.64, 2.64, 2.64, 2.64, 2.64, 2.7, 2.7, 2.7, 2.7, 2.7, 2.7]}, "next_atom_beyond_those_A": 3.78, "Voronoi_volume_A3": 13.5}, "nearest_atom_to_that_site_now_A": 2.57, "In_to_that_A": 2.57, "over_the_lowest_form_eV": {"r²SCAN": 0.08}}], "lowest_form_over_the_lowest_state_of_In_here_eV": {"r²SCAN": 2.29, "PBEsol": 2.49, "RPBE": 2.14}, "main_hops": [{"hop": 1, "between_forms": ["B", "B"], "atoms_that_move_A": [["In", 2.43]], "In_at_the_top": {"neighbours_A": {"Ru": [2.48, 2.53, 2.53, 2.59, 2.91, 2.91, 2.91, 2.91]}, "next_atom_beyond_those_A": 3.49, "Voronoi_volume_A3": 17.8, "Bader_charge_e": 0.62}, "top_over_its_two_ends_eV": {"r²SCAN": [0.97, 0.97]}, "top_over_the_lowest_form_eV": {"r²SCAN": 1.05}}, {"hop": 2, "between_forms": ["B", "one that isn't listed"], "atoms_that_move_A": [["Ru", 2.6]], "Ru_at_the_top": {"neighbours_A": {"Ru": [2.39, 2.44, 2.44, 2.53, 2.79, 2.79, 2.84, 2.84]}, "next_atom_beyond_those_A": 3.44, "Voronoi_volume_A3": 16.8, "Bader_charge_e": 0.07}, "top_over_the_lowest_form_eV": {"r²SCAN": 2.45}}, {"hop": 3, "between_forms": ["B", "B"], "atoms_that_move_A": [["Ru", 2.8]], "Ru_at_the_top": {"neighbours_A": {"Ru": [2.34, 2.48, 2.48, 2.79, 2.79, 2.79, 2.79], "In": [2.63]}, "next_atom_beyond_those_A": 3.43, "Voronoi_volume_A3": 16.9, "Bader_charge_e": 0.0}, "top_over_its_two_ends_eV": {"r²SCAN": [2.39, 2.39]}, "top_over_the_lowest_form_eV": {"r²SCAN": 2.47}}], "lowest_route_in_any_direction": {"hops_in_a_repeat": 5, "repeat_A": 2.7, "highest_hop": 3, "migration_barrier_eV": {"r²SCAN": 2.47, "PBEsol": 2.56, "RPBE": 2.29}}}, {"defect": "In as an interstitial, or on a site beside an interstitial Ru atom", "not_calculated": "The learned potential put this defect's forms, and any routes that it found, over 1 eV above another's."}], "at_the_boundary": [{"defect": "In on a site", "searched": {"PET-MAD": {"starts": 23, "forms": 7}, "r²SCAN": {"forms": 3}}, "forms": [{"form": "A", "In": {"height_A": 0.66, "neighbours_A": {"Ru": [2.61, 2.64, 2.66, 2.7, 2.72, 2.74, 2.76, 2.77, 2.79, 2.86, 2.96, 3.07, 3.37]}, "next_atom_beyond_those_A": 3.74, "Voronoi_volume_A3": 14.8, "from_the_nearest_Ru_site_A": 0.09, "Bader_charge_e": 0.56}, "over_the_lowest_form_eV": {"r²SCAN": 0.0}}, {"form": "B", "In": {"height_A": 0.0, "neighbours_A": {"Ru": [2.64, 2.64, 2.67, 2.68, 2.7, 2.7, 2.78, 2.78, 2.83, 2.83, 2.94, 2.94]}, "next_atom_beyond_those_A": 3.64, "Voronoi_volume_A3": 14.7, "from_the_nearest_Ru_site_A": 0.01, "Bader_charge_e": 0.54}, "over_the_lowest_form_eV": {"r²SCAN": 0.09}}], "lowest_form_over_the_lowest_state_of_In_here_eV": {"r²SCAN": 0.0, "PBEsol": 0.0, "RPBE": 0.0}}, {"defect": "In in place of Ru, with one Ru vacancy", "searched": {"PET-MAD": {"starts": 267, "forms": 239, "paths": 737}, "r²SCAN": {"forms": 31, "paths": 30, "further_tops_looked_at": 33}}, "forms": [{"form": "A", "In": {"height_A": 0.71, "neighbours_A": {"Ru": [2.61, 2.65, 2.68, 2.74, 2.76, 2.8, 2.82, 2.83, 2.84, 3.06, 3.1]}, "next_atom_beyond_those_A": 3.52, "Voronoi_volume_A3": 17.1, "from_the_nearest_Ru_site_A": 0.41, "Bader_charge_e": 0.57}, "emptiest_Ru_site_before_it_was_emptied": {"height_A": 1.34, "neighbours_A": {"Ru": [2.57, 2.58, 2.58, 2.63, 2.67, 2.67, 2.68, 2.69, 2.69, 2.7, 2.85, 3.11]}, "next_atom_beyond_those_A": 3.41, "Voronoi_volume_A3": 13.7}, "nearest_atom_to_that_site_now_A": 2.18, "In_to_that_A": 2.18, "over_the_lowest_form_eV": {"r²SCAN": 0.0}}, {"form": "B", "In": {"height_A": 1.2, "neighbours_A": {"Ru": [2.63, 2.64, 2.66, 2.73, 2.76, 2.79, 2.8, 2.93, 2.97, 2.98, 3.01]}, "next_atom_beyond_those_A": 3.46, "Voronoi_volume_A3": 17.0, "from_the_nearest_Ru_site_A": 0.37, "Bader_charge_e": 0.58}, "emptiest_Ru_site_before_it_was_emptied": {"height_A": 0.72, "neighbours_A": {"Ru": [2.52, 2.57, 2.61, 2.64, 2.65, 2.65, 2.66, 2.67, 2.7, 2.72, 2.99, 3.11]}, "next_atom_beyond_those_A": 3.41, "Voronoi_volume_A3": 13.7}, "nearest_atom_to_that_site_now_A": 2.21, "In_to_that_A": 2.21, "over_the_lowest_form_eV": {"r²SCAN": 0.01}}, {"form": "C", "In": {"height_A": 0.97, "neighbours_A": {"Ru": [2.6, 2.63, 2.69, 2.74, 2.77, 2.85, 2.86, 2.89, 2.9, 2.98, 3.06, 3.16]}, "next_atom_beyond_those_A": 3.68, "Voronoi_volume_A3": 16.8, "from_the_nearest_Ru_site_A": 0.37, "Bader_charge_e": 0.58}, "emptiest_Ru_site_before_it_was_emptied": {"height_A": 1.34, "neighbours_A": {"Ru": [2.57, 2.58, 2.58, 2.63, 2.67, 2.67, 2.68, 2.69, 2.69, 2.7, 2.85, 3.11]}, "next_atom_beyond_those_A": 3.41, "Voronoi_volume_A3": 13.7}, "nearest_atom_to_that_site_now_A": 2.32, "In_to_that_A": 2.32, "over_the_lowest_form_eV": {"r²SCAN": 0.32}}, {"form": "D", "In": {"height_A": 1.68, "neighbours_A": {"Ru": [2.64, 2.65, 2.69, 2.72, 2.78, 2.8, 2.82, 2.82, 2.86, 2.94, 3.01]}, "next_atom_beyond_those_A": 3.4, "Voronoi_volume_A3": 16.6, "from_the_nearest_Ru_site_A": 0.28, "Bader_charge_e": 0.57}, "emptiest_Ru_site_before_it_was_emptied": {"height_A": 0.72, "neighbours_A": {"Ru": [2.52, 2.57, 2.61, 2.64, 2.65, 2.65, 2.66, 2.67, 2.7, 2.72, 2.99, 3.11]}, "next_atom_beyond_those_A": 3.41, "Voronoi_volume_A3": 13.7}, "nearest_atom_to_that_site_now_A": 2.43, "In_to_that_A": 2.44, "over_the_lowest_form_eV": {"r²SCAN": 0.45}}, {"form": "E", "In": {"height_A": 1.83, "neighbours_A": {"Ru": [2.68, 2.69, 2.71, 2.74, 2.74, 2.75, 2.77, 2.77, 2.87, 2.9, 2.99]}, "next_atom_beyond_those_A": 3.61, "Voronoi_volume_A3": 16.5, "from_the_nearest_Ru_site_A": 0.21, "Bader_charge_e": 0.54}, "emptiest_Ru_site_before_it_was_emptied": {"height_A": 0.72, "neighbours_A": {"Ru": [2.52, 2.57, 2.61, 2.64, 2.65, 2.65, 2.66, 2.67, 2.7, 2.72, 2.99, 3.11]}, "next_atom_beyond_those_A": 3.41, "Voronoi_volume_A3": 13.7}, "nearest_atom_to_that_site_now_A": 2.4, "In_to_that_A": 2.45, "over_the_lowest_form_eV": {"r²SCAN": 0.47}}, {"form": "F", "In": {"height_A": 0.33, "neighbours_A": {"Ru": [2.58, 2.62, 2.7, 2.74, 2.78, 2.83, 2.83, 2.92, 3.0, 3.0, 3.03, 3.05]}, "next_atom_beyond_those_A": 3.59, "Voronoi_volume_A3": 16.7, "from_the_nearest_Ru_site_A": 0.4, "Bader_charge_e": 0.57}, "emptiest_Ru_site_before_it_was_emptied": {"height_A": 1.94, "neighbours_A": {"Ru": [2.58, 2.62, 2.65, 2.65, 2.66, 2.67, 2.68, 2.7, 2.72, 2.72, 2.74, 2.78]}, "next_atom_beyond_those_A": 3.63, "Voronoi_volume_A3": 13.6}, "nearest_atom_to_that_site_now_A": 2.32, "In_to_that_A": 2.32, "over_the_lowest_form_eV": {"r²SCAN": 0.51}}, {"form": "G", "In": {"height_A": 1.28, "neighbours_A": {"Ru": [2.64, 2.64, 2.65, 2.68, 2.7, 2.75, 2.77, 2.79, 2.81, 2.89, 3.1, 3.28]}, "next_atom_beyond_those_A": 3.75, "Voronoi_volume_A3": 15.6, "from_the_nearest_Ru_site_A": 0.09, "Bader_charge_e": 0.53}, "emptiest_Ru_site_before_it_was_emptied": {"height_A": 0.0, "neighbours_A": {"Ru": [2.58, 2.58, 2.61, 2.61, 2.65, 2.65, 2.71, 2.71, 2.78, 2.78, 2.85, 2.85]}, "next_atom_beyond_those_A": 3.63, "Voronoi_volume_A3": 13.7}, "nearest_atom_to_that_site_now_A": 2.46, "In_to_that_A": 2.76, "over_the_lowest_form_eV": {"r²SCAN": 0.61}}, {"form": "H", "In": {"height_A": 0.77, "neighbours_A": {"Ru": [2.59, 2.62, 2.72, 2.72, 2.76, 2.78, 2.82, 2.82, 2.83, 2.98, 3.01]}, "next_atom_beyond_those_A": 3.54, "Voronoi_volume_A3": 16.6, "from_the_nearest_Ru_site_A": 0.29, "Bader_charge_e": 0.54}, "emptiest_Ru_site_before_it_was_emptied": {"height_A": 1.94, "neighbours_A": {"Ru": [2.58, 2.62, 2.65, 2.65, 2.66, 2.67, 2.68, 2.7, 2.72, 2.72, 2.74, 2.78]}, "next_atom_beyond_those_A": 3.63, "Voronoi_volume_A3": 13.6}, "nearest_atom_to_that_site_now_A": 2.24, "In_to_that_A": 2.39, "over_the_lowest_form_eV": {"r²SCAN": 0.61}}, {"form": "I", "In": {"height_A": 0.63, "neighbours_A": {"Ru": [2.62, 2.66, 2.66, 2.71, 2.72, 2.75, 2.75, 2.77, 2.79, 2.85, 2.94, 3.06]}, "next_atom_beyond_those_A": 3.76, "Voronoi_volume_A3": 15.0, "from_the_nearest_Ru_site_A": 0.11, "Bader_charge_e": 0.53}, "emptiest_Ru_site_before_it_was_emptied": {"height_A": 1.34, "neighbours_A": {"Ru": [2.57, 2.58, 2.58, 2.63, 2.67, 2.67, 2.68, 2.69, 2.69, 2.7, 2.85, 3.11]}, "next_atom_beyond_those_A": 3.41, "Voronoi_volume_A3": 13.7}, "nearest_atom_to_that_site_now_A": 2.36, "In_to_that_A": 3.36, "over_the_lowest_form_eV": {"r²SCAN": 0.65}}, {"form": "J", "In": {"height_A": 0.65, "neighbours_A": {"Ru": [2.63, 2.66, 2.66, 2.7, 2.72, 2.72, 2.77, 2.77, 2.79, 2.83, 2.95, 3.05]}, "next_atom_beyond_those_A": 3.41, "Voronoi_volume_A3": 14.9, "from_the_nearest_Ru_site_A": 0.08, "Bader_charge_e": 0.56}, "emptiest_Ru_site_before_it_was_emptied": {"height_A": 0.0, "neighbours_A": {"Ru": [2.58, 2.58, 2.61, 2.61, 2.65, 2.65, 2.71, 2.71, 2.78, 2.78, 2.85, 2.85]}, "next_atom_beyond_those_A": 3.63, "Voronoi_volume_A3": 13.7}, "nearest_atom_to_that_site_now_A": 2.43, "In_to_that_A": 4.09, "over_the_lowest_form_eV": {"r²SCAN": 0.79}}], "lowest_form_over_the_lowest_state_of_In_here_eV": {"r²SCAN": 1.3, "PBEsol": 1.47, "RPBE": 1.21}, "main_hops": [{"hop": 1, "between_forms": ["D", "F"], "atoms_that_move_A": [["In", 2.04]], "In_at_the_top": {"height_A": 0.66, "neighbours_A": {"Ru": [2.54, 2.58, 2.63, 2.68, 2.71, 2.81, 2.94, 3.08]}, "next_atom_beyond_those_A": 3.21, "Voronoi_volume_A3": 17.9, "Bader_charge_e": 0.61}, "top_over_its_two_ends_eV": {"r²SCAN": [0.37, 0.3]}, "top_over_the_lowest_form_eV": {"r²SCAN": 0.82}}, {"hop": 2, "between_forms": ["E", "H"], "atoms_that_move_A": [["In", 2.18]], "In_at_the_top": {"height_A": 1.27, "neighbours_A": {"Ru": [2.56, 2.58, 2.62, 2.64]}, "next_atom_beyond_those_A": 2.91, "Voronoi_volume_A3": 18.1, "Bader_charge_e": 0.63}, "top_over_its_two_ends_eV": {"r²SCAN": [0.49, 0.35]}, "top_over_the_lowest_form_eV": {"r²SCAN": 0.96}}, {"hop": 3, "between_forms": ["one that isn't listed", "one that isn't listed"], "atoms_that_move_A": [["Ru", 2.52]], "Ru_at_the_top": {"height_A": 0.07, "neighbours_A": {"Ru": [2.46, 2.46, 2.6, 2.62, 2.64, 2.69, 2.81, 2.88]}, "next_atom_beyond_those_A": 3.26, "Voronoi_volume_A3": 16.7, "Bader_charge_e": 0.05, "moment_muB": 0.38}, "top_over_the_lowest_form_eV": {"r²SCAN": 1.85}}, {"hop": 4, "between_forms": ["one that isn't listed", "J"], "atoms_that_move_A": [["Ru", 2.47]], "Ru_at_the_top": {"height_A": 0.26, "neighbours_A": {"Ru": [2.4, 2.5, 2.52, 2.54, 2.73, 2.96, 3.0, 3.01]}, "next_atom_beyond_those_A": 3.22, "Voronoi_volume_A3": 16.7, "Bader_charge_e": 0.05}, "top_over_the_lowest_form_eV": {"r²SCAN": 1.87}}, {"hop": 5, "between_forms": ["A", "one that isn't listed"], "atoms_that_move_A": [["Ru", 2.46]], "Ru_at_the_top": {"height_A": 1.01, "neighbours_A": {"Ru": [2.38, 2.44, 2.44, 2.57, 2.7]}, "next_atom_beyond_those_A": 2.97, "Voronoi_volume_A3": 16.7, "Bader_charge_e": 0.05, "moment_muB": 0.39}, "top_over_the_lowest_form_eV": {"r²SCAN": 1.88}}, {"hop": 6, "between_forms": ["F", "I"], "atoms_that_move_A": [["Ru", 2.39]], "Ru_at_the_top": {"height_A": 1.71, "neighbours_A": {"Ru": [2.42, 2.43, 2.72, 2.75, 2.85, 3.0], "In": [2.67]}, "next_atom_beyond_those_A": 3.03, "Voronoi_volume_A3": 17.1, "Bader_charge_e": -0.03}, "top_over_its_two_ends_eV": {"r²SCAN": [1.37, 1.24]}, "top_over_the_lowest_form_eV": {"r²SCAN": 1.89}}, {"hop": 7, "between_forms": ["one that isn't listed", "one that isn't listed"], "atoms_that_move_A": [["Ru", 2.38]], "Ru_at_the_top": {"height_A": 0.27, "neighbours_A": {"Ru": [2.4, 2.46, 2.55, 2.58, 2.74, 2.99, 3.01, 3.02]}, "next_atom_beyond_those_A": 3.25, "Voronoi_volume_A3": 17.0, "Bader_charge_e": 0.06}, "top_over_the_lowest_form_eV": {"r²SCAN": 1.89}}, {"hop": 8, "between_forms": ["I", "J"], "atoms_that_move_A": [["Ru", 2.32]], "Ru_at_the_top": {"height_A": 0.72, "neighbours_A": {"Ru": [2.5, 2.54, 2.58, 2.59, 2.72, 2.84, 2.86, 2.92]}, "next_atom_beyond_those_A": 3.22, "Voronoi_volume_A3": 17.2, "Bader_charge_e": 0.07}, "top_over_its_two_ends_eV": {"r²SCAN": [1.25, 1.1]}, "top_over_the_lowest_form_eV": {"r²SCAN": 1.9}}, {"hop": 9, "between_forms": ["G", "C"], "atoms_that_move_A": [["Ru", 2.54]], "Ru_at_the_top": {"height_A": 0.87, "neighbours_A": {"Ru": [2.42, 2.54, 2.72, 2.73, 2.8, 2.9, 3.04, 3.09], "In": [2.64]}, "next_atom_beyond_those_A": 3.26, "Voronoi_volume_A3": 17.4, "Bader_charge_e": -0.0}, "top_over_its_two_ends_eV": {"r²SCAN": [1.3, 1.59]}, "top_over_the_lowest_form_eV": {"r²SCAN": 1.91}}], "lowest_route_along_[1-100]": {"hops_in_a_repeat": 15, "repeat_A": {"[1-100]": 4.68, "[11-2-6]": 0.0}, "highest_hop": 8, "migration_barrier_eV": {"r²SCAN": 1.9, "PBEsol": 1.94, "RPBE": 1.76}}, "lowest_route_along_[11-2-6]": {"hops_in_a_repeat": 21, "repeat_A": {"[1-100]": 2.34, "[11-2-6]": 4.47}, "highest_hop": 9, "migration_barrier_eV": {"r²SCAN": 1.91, "PBEsol": 1.94, "RPBE": 1.78}}}, {"defect": "In as an interstitial, or on a site beside an interstitial Ru atom", "not_calculated": "The learned potential put this defect's forms, and any routes that it found, over 1 eV above another's."}], "result": {"in the perfect crystal": {"carried_in_r²SCAN_by": "In in place of Ru, with one Ru vacancy", "activation_energy_eV": {"r²SCAN": 4.77, "PBEsol": 5.04, "RPBE": 4.43}}, "along [1-100]": {"carried_in_r²SCAN_by": "In in place of Ru, with one Ru vacancy", "activation_energy_eV": {"r²SCAN": 3.19, "PBEsol": 3.42, "RPBE": 2.97}}, "along [11-2-6]": {"carried_in_r²SCAN_by": "In in place of Ru, with one Ru vacancy", "activation_energy_eV": {"r²SCAN": 3.21, "PBEsol": 3.42, "RPBE": 2.99}}, "easiest_top_over_the_lowest_state_in_the_perfect_crystal_eV": {"r²SCAN": 2.65, "PBEsol": 2.86, "RPBE": 2.46}, "easiest_direction_less_the_perfect_crystal_eV": {"r²SCAN": -1.58, "PBEsol": -1.63, "RPBE": -1.46}, "with_the_segregation_energy_counted": {"about": "That difference plus the segregation energy is the change in the activation energy of the flux of In, while it's dilute and in equilibrium with the perfect crystal. A strongly bound one soon fills its sites, and then gains less.", "easiest_direction_less_the_perfect_crystal_eV": {"r²SCAN": -2.12, "PBEsol": -2.19, "RPBE": -1.97}, "agreement": "The methods agree on the sign. In r²SCAN, PBEsol and RPBE that flux has a lower activation energy along the boundary. They span 0.22 eV, or 10% of the largest."}, "log10_rates": {"about": "The common logarithm of (kT/h) exp(−E/kT), per second, with that activation energy as E. The prefactor is assumed, and entropies and correlation are left out, so it may be off by a few powers of ten.", "at_100_C": {"easiest direction": {"r²SCAN": -30.2, "PBEsol": -33.3, "RPBE": -27.2, "spread": 6.1}, "perfect crystal": {"r²SCAN": -51.5, "PBEsol": -55.2, "RPBE": -46.9, "spread": 8.3}}, "at_400_C": {"easiest direction": {"r²SCAN": -10.7, "PBEsol": -12.5, "RPBE": -9.1, "spread": 3.4}, "perfect crystal": {"r²SCAN": -22.6, "PBEsol": -24.6, "RPBE": -20.0, "spread": 4.6}}}}, "structures": {"of": "In in place of Ru, with one Ru vacancy, at the boundary, relaxed in r²SCAN", "cell_A": [[9.3673, 0.0, 0.0], [-4.6836, 8.9433, 0.0], [0.0, 0.0, 25.8807]], "boundary_at_z_A": 12.94, "symbols": "Ru Ru Ru Ru Ru Ru Ru Ru Ru Ru Ru Ru Ru Ru Ru Ru Ru Ru Ru Ru Ru Ru Ru Ru Ru Ru Ru Ru Ru Ru Ru Ru Ru Ru Ru Ru Ru Ru Ru Ru Ru Ru Ru Ru Ru Ru Ru Ru Ru Ru Ru Ru Ru Ru Ru Ru Ru Ru Ru Ru Ru Ru Ru Ru Ru Ru Ru Ru Ru Ru Ru Ru Ru Ru Ru Ru Ru Ru Ru Ru Ru Ru Ru Ru Ru Ru Ru Ru Ru Ru Ru Ru Ru Ru Ru Ru Ru Ru Ru Ru Ru Ru Ru Ru Ru Ru Ru Ru Ru Ru Ru Ru Ru Ru Ru Ru Ru Ru Ru Ru Ru Ru Ru Ru Ru Ru Ru Ru Ru Ru Ru Ru Ru Ru Ru Ru Ru Ru Ru Ru Ru Ru Ru Ru Ru Ru Ru Ru Ru Ru Ru Ru Ru Ru Ru Ru Ru Ru In", "lowest_form_A": [[2.34, 2.52, 0.0], [1.03, 0.38, 0.72], [0.16, 2.82, 1.34], [3.35, 0.81, 1.94], [1.33, 0.81, 23.94], [-0.16, 2.82, 24.54], [3.65, 0.38, 25.16], [0.0, 6.99, 0.0], [-1.31, 4.85, 0.72], [-2.18, 7.29, 1.34], [1.01, 5.28, 1.94], [-1.01, 5.28, 23.94], [-2.5, 7.29, 24.54], [1.31, 4.85, 25.16], [7.02, 2.52, 0.0], [5.72, 0.38, 0.72], [4.84, 2.82, 1.34], [8.03, 0.81, 1.94], [6.02, 0.81, 23.94], [4.53, 2.82, 24.54], [8.33, 0.38, 25.16], [4.68, 6.99, 0.0], [3.38, 4.85, 0.72], [2.5, 7.29, 1.34], [5.69, 5.28, 1.94], [3.68, 5.28, 23.94], [2.18, 7.29, 24.54], [5.99, 4.85, 25.16], [2.5, 3.22, 2.61], [0.97, 1.2, 3.25], [0.19, 3.65, 3.89], [3.31, 1.61, 4.54], [2.53, 4.06, 5.19], [0.97, 2.03, 5.83], [2.52, -0.01, 6.47], [3.32, 2.41, 7.1], [0.19, 0.39, 7.74], [0.97, 2.83, 8.4], [2.53, 0.79, 9.07], [-1.37, 3.24, 9.68], [0.16, 1.22, 10.32], [1.09, 3.6, 10.96], [2.52, 1.59, 11.64], [0.02, 1.95, 12.9], [1.36, 4.09, 13.71], [2.18, 1.65, 14.31], [-1.0, 3.68, 14.93], [-0.15, 1.25, 15.54], [1.37, 3.28, 16.2], [2.15, 0.82, 16.83], [-0.96, 2.87, 17.47], [-0.19, 0.42, 18.13], [1.37, 2.45, 18.78], [2.16, 0.01, 19.41], [-0.97, 2.04, 20.05], [2.15, 4.07, 20.69], [1.37, 1.63, 21.34], [-0.19, 3.66, 22.0], [3.71, 1.2, 22.63], [2.18, 3.23, 23.27], [0.16, 7.7, 2.61], [-1.37, 5.66, 3.25], [-2.15, 8.12, 3.88], [0.96, 6.08, 4.54], [0.18, 8.52, 5.19], [-1.37, 6.5, 5.83], [0.18, 4.47, 6.5], [0.97, 6.89, 7.1], [-2.15, 4.87, 7.75], [-1.36, 7.3, 8.4], [0.19, 5.27, 9.06], [-3.74, 7.75, 9.68], [-2.23, 5.75, 10.28], [-1.32, 8.08, 11.0], [-3.68, 8.59, 12.21], [-2.49, 6.52, 13.05], [-1.03, 8.58, 13.64], [-0.16, 6.15, 14.26], [-3.37, 8.14, 14.91], [-2.52, 5.72, 15.55], [-0.98, 7.76, 16.18], [-0.19, 5.32, 16.81], [-3.32, 7.33, 17.48], [-2.53, 4.89, 18.13], [-0.97, 6.92, 18.77], [-0.19, 4.48, 19.41], [-3.32, 6.51, 20.05], [-0.19, 8.54, 20.69], [-0.97, 6.1, 21.34], [-2.53, 8.13, 21.99], [1.37, 5.68, 22.63], [-0.16, 7.7, 23.27], [7.18, 3.22, 2.61], [5.66, 1.2, 3.25], [4.87, 3.65, 3.89], [7.99, 1.62, 4.54], [7.22, 4.05, 5.19], [5.65, 2.02, 5.83], [7.21, -0.01, 6.47], [8.0, 2.43, 7.13], [4.88, 0.38, 7.75], [5.66, 2.83, 8.4], [7.21, 0.79, 9.05], [3.35, 3.24, 9.71], [4.85, 1.19, 10.32], [5.65, 3.61, 10.96], [7.15, 1.59, 11.7], [3.36, 4.07, 12.21], [4.74, 1.94, 12.89], [5.97, 4.09, 13.61], [6.89, 1.69, 14.31], [3.69, 3.68, 14.87], [4.53, 1.25, 15.54], [6.05, 3.28, 16.19], [6.83, 0.83, 16.83], [3.72, 2.86, 17.48], [4.5, 0.42, 18.12], [6.05, 2.45, 18.77], [6.84, 0.01, 19.41], [3.71, 2.04, 20.05], [6.84, 4.07, 20.69], [6.06, 1.63, 21.34], [4.49, 3.66, 21.99], [8.4, 1.2, 22.63], [6.87, 3.23, 23.28], [4.84, 7.7, 2.61], [3.31, 5.67, 3.25], [2.53, 8.12, 3.89], [5.65, 6.09, 4.54], [4.87, 8.53, 5.19], [3.31, 6.49, 5.83], [4.86, 4.46, 6.46], [5.65, 6.9, 7.11], [2.53, 4.86, 7.75], [3.31, 7.31, 8.39], [4.86, 5.28, 9.07], [0.97, 7.71, 9.71], [2.51, 5.7, 10.31], [3.34, 8.11, 10.99], [4.86, 6.09, 11.58], [1.0, 8.5, 12.18], [2.26, 6.4, 12.9], [3.62, 8.57, 13.64], [4.49, 6.13, 14.24], [1.33, 8.15, 14.88], [2.17, 5.73, 15.55], [3.7, 7.76, 16.18], [4.49, 5.3, 16.82], [1.37, 7.34, 17.48], [2.15, 4.89, 18.13], [3.71, 6.92, 18.77], [4.5, 4.48, 19.41], [1.37, 6.52, 20.05], [4.5, 8.54, 20.69], [3.72, 6.1, 21.34], [2.15, 8.13, 21.99], [6.05, 5.68, 22.63], [4.53, 7.7, 23.27], [-1.05, 4.41, 12.23]], "top_of_the_easiest_route_A": [[2.34, 2.52, 0.0], [1.03, 0.38, 0.72], [0.16, 2.82, 1.34], [3.35, 0.81, 1.94], [1.33, 0.81, 23.94], [-0.16, 2.82, 24.54], [3.65, 0.38, 25.16], [0.0, 6.99, 0.0], [-1.31, 4.85, 0.72], [-2.18, 7.29, 1.34], [1.01, 5.28, 1.94], [-1.01, 5.28, 23.94], [-2.5, 7.29, 24.54], [1.31, 4.85, 25.16], [7.02, 2.52, 0.0], [5.72, 0.38, 0.72], [4.84, 2.82, 1.34], [8.03, 0.81, 1.94], [6.02, 0.81, 23.94], [4.53, 2.82, 24.54], [8.33, 0.38, 25.16], [4.68, 6.99, 0.0], [3.38, 4.85, 0.72], [2.5, 7.29, 1.34], [5.69, 5.28, 1.94], [3.68, 5.28, 23.94], [2.18, 7.29, 24.54], [5.99, 4.85, 25.16], [2.5, 3.22, 2.61], [0.98, 1.18, 3.25], [0.2, 3.63, 3.89], [3.32, 1.6, 4.54], [2.54, 4.03, 5.19], [0.99, 2.0, 5.83], [2.55, -0.04, 6.47], [3.34, 2.4, 7.11], [0.22, 0.36, 7.75], [1.0, 2.8, 8.4], [2.57, 0.76, 9.05], [-1.33, 3.19, 9.63], [0.25, 1.17, 10.34], [1.07, 3.58, 10.96], [2.56, 1.54, 11.67], [0.2, 1.92, 12.87], [1.31, 4.17, 13.68], [2.14, 1.75, 14.36], [-1.05, 3.67, 14.95], [-0.18, 1.29, 15.53], [1.33, 3.35, 16.21], [2.1, 0.88, 16.84], [-0.99, 2.89, 17.46], [-0.22, 0.46, 18.14], [1.34, 2.49, 18.79], [2.14, 0.04, 19.42], [-0.99, 2.07, 20.05], [2.14, 4.1, 20.7], [1.36, 1.65, 21.34], [-0.2, 3.67, 21.99], [3.7, 1.22, 22.64], [2.18, 3.24, 23.28], [0.16, 7.69, 2.61], [-1.36, 5.66, 3.25], [-2.14, 8.11, 3.89], [0.98, 6.07, 4.54], [0.2, 8.5, 5.19], [-1.36, 6.47, 5.83], [0.2, 4.44, 6.47], [0.99, 6.86, 7.11], [-2.14, 4.84, 7.75], [-1.34, 7.27, 8.4], [0.22, 5.23, 9.06], [-3.68, 7.68, 9.7], [-2.17, 5.69, 10.32], [-1.34, 8.07, 11.0], [0.22, 6.11, 11.58], [-3.7, 8.5, 12.27], [-2.33, 6.54, 12.97], [-1.0, 8.77, 13.63], [-0.17, 6.21, 14.28], [-3.3, 8.22, 14.91], [-2.53, 5.74, 15.53], [-1.03, 7.8, 16.2], [-0.22, 5.34, 16.8], [-3.34, 7.36, 17.47], [-2.56, 4.92, 18.11], [-1.0, 6.94, 18.77], [-0.21, 4.51, 19.41], [-3.33, 6.54, 20.04], [-0.2, 8.56, 20.7], [-0.98, 6.12, 21.34], [-2.54, 8.14, 21.99], [1.36, 5.69, 22.63], [-0.16, 7.71, 23.27], [7.18, 3.22, 2.61], [5.66, 1.19, 3.25], [4.88, 3.63, 3.89], [8.01, 1.6, 4.53], [7.23, 4.03, 5.19], [5.67, 2.0, 5.83], [7.23, -0.04, 6.46], [8.02, 2.39, 7.12], [4.9, 0.36, 7.78], [5.69, 2.8, 8.4], [7.26, 0.75, 9.05], [3.36, 3.18, 9.74], [4.89, 1.14, 10.32], [5.65, 3.53, 11.01], [7.3, 1.49, 11.54], [3.4, 3.98, 12.26], [5.84, 1.71, 13.66], [5.8, 4.25, 13.6], [3.66, 3.75, 14.88], [4.41, 1.29, 15.68], [6.02, 3.3, 16.11], [6.81, 0.87, 16.83], [3.68, 2.92, 17.52], [4.46, 0.45, 18.14], [6.03, 2.48, 18.77], [6.82, 0.05, 19.38], [3.69, 2.07, 20.06], [6.82, 4.09, 20.69], [6.04, 1.64, 21.34], [4.48, 3.67, 21.99], [8.39, 1.21, 22.63], [6.86, 3.24, 23.27], [4.84, 7.69, 2.61], [3.32, 5.66, 3.25], [2.54, 8.1, 3.89], [5.66, 6.07, 4.54], [4.88, 8.5, 5.19], [3.33, 6.46, 5.83], [4.89, 4.43, 6.48], [5.68, 6.86, 7.11], [2.55, 4.83, 7.76], [3.34, 7.25, 8.4], [4.9, 5.22, 9.06], [1.0, 7.67, 9.68], [2.54, 5.63, 10.36], [3.4, 8.05, 10.98], [4.88, 6.0, 11.63], [1.1, 8.5, 12.24], [2.41, 6.43, 12.93], [3.35, 8.86, 13.56], [4.52, 6.34, 14.28], [1.27, 8.23, 14.9], [2.17, 5.78, 15.56], [3.68, 7.83, 16.2], [4.48, 5.35, 16.81], [1.35, 7.37, 17.47], [2.12, 4.93, 18.13], [3.69, 6.96, 18.76], [4.48, 4.51, 19.42], [1.35, 6.54, 20.05], [4.48, 8.56, 20.69], [3.7, 6.12, 21.34], [2.14, 8.14, 21.99], [6.05, 5.69, 22.63], [4.52, 7.71, 23.27], [-1.29, 4.03, 12.3]]}, "run_times": ["search for forms and paths on the learned potential PET-MAD, 16 runs (95 to 160 atoms): 2 to 2,352 s each on 8 vCPUs (AMD EPYC, Intel Xeon).", "search for forms and paths on the learned potential PET-MAD, 2 runs (159 to 161 atoms): 1,965 to 5,732 s each on 16 vCPUs (Intel Xeon).", "force constants on the learned potential PET-MAD, from which DFT's optimiser starts, 21 runs (159 to 160 atoms): 44 to 291 s each on 8 vCPUs (AMD EPYC, Intel Xeon).", "r²SCAN relaxations of forms, paths and saddles in the DFT code, 24 runs (159 to 160 atoms): 14 to 164 s each on one H100.", "r²SCAN single point, with a search for lower electronic states, in the DFT code, 22 runs (159 to 160 atoms): 57 to 93 s each on one H100.", "PBEsol stresses of the perfect crystal, for its lattice, in the DFT code (2 atoms): 13 s on 16 vCPUs (AMD EPYC).", "PBEsol single point, with a search for lower electronic states, in the DFT code, 6 runs (159 to 160 atoms): 27 to 29 s each on one H100.", "RPBE stresses of the perfect crystal, for its lattice, in the DFT code (2 atoms): 13 s on 16 vCPUs (AMD EPYC).", "RPBE single point, with a search for lower electronic states, in the DFT code, 7 runs (159 to 160 atoms): 29 to 33 s each on one H100.", "PBEsol single point, with a search for lower electronic states, in the DFT code (160 atoms): 29 s on one H200.", "r²SCAN relaxations of forms, paths and saddles in the DFT code, 7 runs (95 to 96 atoms): 210 to 644 s each on 8 vCPUs (AMD EPYC 9755).", "r²SCAN single point, with a search for lower electronic states, in the DFT code, 7 runs (95 to 96 atoms): 676 to 1,070 s each on 8 vCPUs (AMD EPYC, AMD EPYC 9755).", "PBEsol single point, with a search for lower electronic states, in the DFT code, 5 runs (95 to 96 atoms): 238 to 498 s each on 8 vCPUs (AMD EPYC, AMD EPYC 9755).", "RPBE single point, with a search for lower electronic states, in the DFT code, 5 runs (95 to 96 atoms): 251 to 838 s each on 8 vCPUs (AMD EPYC, AMD EPYC 9755)."]}